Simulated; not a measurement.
{"formula": "KYSnSe4", "space_group": "P2_1", "property": "Bader charges", "method": {"name": "r²SCAN+rVV10, with Bader's analysis of the density", "program": "our DFT code", "known_error": "In our tests on over 100 crystals, our DFT code's and VASP's mean charges of an element differed by 0.01 e in the median, and by about 0.3 e at most, in perchlorates, where our DFT code's match a calculation with all the electrons."}, "notes": ["Sites are numbered by element in the order of the structure's list, and are given only where an element's atoms differ by 0.05 e or more.", "A Bader charge is not an oxidation state: in a salt it's usually smaller, and in an alloy it also counts how the atoms share the space.", "Our own script averages the atoms' charges, and gives any maximum of the density on a bond between two like atoms of a non-metal or metalloid to those atoms.", "The values leave out spin–orbit coupling.", "The remaining notes are on the crystal's structure and ground state.", "The gap in r²SCAN+rVV10 is typically 20 to 30% too narrow, by our tests."], "caution": "The crystal's structure or ground state is in some doubt; see the notes after the results.", "structure": {"cell": {"a": 6.937, "b": 7.129, "c": 8.817, "beta": 107.68}, "sites": [["K", "2a", 0.2604, 0, 0.4419], ["Y", "2a", 0.2724, -0.0068, 0.947], ["Sn", "2a", 0.2695, 0.4661, 0.1751], ["Se", "2a", 0.038, 0.3737, 0.9059], ["Se", "2a", 0.0532, 0.4437, 0.3526], ["Se", "2a", 0.4592, 0.715, 0.7779], ["Se", "2a", 0.5044, 0.7439, 0.2097]], "relaxed_in": "r²SCAN+rVV10", "starting_structure": "a guess, made by putting other elements into a known structure and scaling its cell"}, "values": {"mean_charges_e": {"K": 0.84, "Y": 1.98, "Sn": 1.23, "Se": -1.01}, "charges_of_unlike_sites_e": {"Se1": -1.03, "Se2": -0.98, "Se3": -1.04, "Se4": -1.0}, "mean_basin_volumes_Å3": {"K": 22.4, "Y": 15.8, "Sn": 19.4, "Se": 37.5}}, "ground_state": {"method": "r²SCAN+rVV10", "program": "our DFT code", "energy_above_hull_meV_per_atom": 61, "magnetic_order": "none"}, "notes_on_the_results": {"notes": ["The remaining notes are on the crystal's structure and ground state.", "The crystal's relaxation moved far from the starting structure."]}, "run_times": {"this_property": ["Our DFT code, r²SCAN+rVV10 single point with Bader charges (14 atoms, 96 k-points): 28 s on 16 vCPUs (Intel Xeon)."]}}